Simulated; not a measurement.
{"material": "P-4m2 InGaAs₂(001) [zincblende (100)] on P-4m2 Ga₂AsP(100) [zincblende (110)]", "family": "junctions of semiconductors and insulators", "design": {"substrate": "Ga2AsP", "film": "InGaAs2", "fit": 1}, "method": "One abrupt interface between two stoichiometric slabs in vacuum, at 0 K, with the film strained to the substrate. Indices are on the axes of each space group's standard setting. Each crystal was relaxed beforehand in r²SCAN+rVV10 in VASP. The learned potential PET-MAD ranked its faces and endings, and with D3 chose the arrangement, and but for magnetic metals and some other magnets set the film's thinning and inner displacements and each slab's far face, which DFT holds as they are. r²SCAN+rVV10 in our DFT code (PAW, 480 eV, dipole correction) relaxed up to 6 Å on each side of the interface, and the same atoms of each slab alone, for up to three pairs of endings. The values are those of the pair with the highest work of separation less the cost of its two cuts, which is the potential's less what the bare slabs gain in DFT. Band edges are those of the unstrained bulk crystals in HSE06, plus any spin–orbit shift from r²SCAN in VASP, lined up by the atoms' potentials in each slab's middle, and followed to the interface along any field there.", "check_against_measurements": {"summary": "The valence offsets were compared with published measurements on 103 pairs, whatever face was measured, and the conduction offsets on 40, many of them derived from measured gaps. They were 0.91 and 0.93 eV off (root mean square). Half of the valence offsets were within 0.38 eV, but 19 missed by over 1 eV, and the worst by 3.9 eV. Sorted afterwards, those with a face that is said to be made neutral by a partly filled plane, or with a warning of a field, did no better than predicting no change, and those with a gap of over 6 eV were about 1.2 eV off. The work and the dipole are unchecked. About a fifth of the library was added after this comparison: most of its magnets, ordered alloys and semimetals, every crystal of over 24 atoms, and those with Pr, Nd or a noble gas.", "properties": {"valence offset": {"bar": "missed, with a mean error in a change of 0.92 eV, against a bar of 0.35 and 1.76 for predicting no change", "least_change_taken_as_resolved": "0.95 eV"}, "conduction offset": {"bar": "missed, with a mean error in a change of 0.70 eV, against a bar of 0.35 and 1.42 for predicting no change", "least_change_taken_as_resolved": "0.95 eV"}}}, "warnings": ["Under this face, Ga₂AsP's ordered cell has planes with unlike shares of As and P, where a random alloy's are alike. So its bare levels and the values belong to this ordering and ending, and needn't be the alloy's.", "Under this face, InGaAs₂'s ordered cell has planes with unlike shares of In and Ga, where a random alloy's are alike. So its bare levels and the values belong to this ordering and ending, and needn't be the alloy's.", "Ga₂AsP is a small ordered cell, which stands for a crystal whose mixed atoms are usually disordered. Its gap and band edges may differ from a random one's by a few tenths of an eV.", "InGaAs₂ is a small ordered cell, which stands for a crystal whose mixed atoms are usually disordered. Its gap and band edges may differ from a random one's by a few tenths of an eV.", "Nothing tests how far the two crystals would react in time, or whether this interface could be grown. Other faces, endings or oxygen contents can give very different values."], "caution": "Some of these results are doubtful; see the notes after them.", "substrate": {"formula": "Ga2AsP", "space_group": "P-4m2", "lattice_lengths_A": [3.912, 3.912, 5.561], "face": "(100)", "cells_in_the_ending": 1, "outer_planes_before_relaxing": "GaP, GaAs at 2.0 Å", "on_the_relaxed_bare_face": "each element's outermost atom lies at a depth of 0.0 Å for P, 0.5 Å for Ga and 2.1 Å for As", "hse06_gap_eV": 1.76, "r2scan_rvv10_gap_without_spin_orbit_coupling_eV": 1.45, "spin_orbit_coupling_included": true, "bare_ionisation_energy_eV": 5.4, "bare_electron_affinity_eV": 3.64}, "film": {"formula": "InGaAs2", "space_group": "P-4m2", "lattice_lengths_A": [4.129, 4.129, 5.929], "face": "(001)", "cells_in_the_ending": 2, "outer_planes_before_relaxing": "In, As₂ at 1.6 Å, Ga₂ at 3.0 Å", "on_the_relaxed_bare_face": "each element's outermost atom lies at a depth of 0.0 Å for In, 0.4 Å for As and 1.8 Å for Ga", "note": "The lattice lengths are the unstrained crystal's, and the bare levels the strained film's.", "hse06_gap_eV": 0.56, "r2scan_rvv10_gap_without_spin_orbit_coupling_eV": 0.33, "spin_orbit_coupling_included": true, "bare_ionisation_energy_eV": 4.42, "bare_electron_affinity_eV": 3.86}, "fit": "4 cells of InGaAs₂(001) on 3 of Ga₂AsP(100), with [1-10] along [001], in 65.3 Å² and 136 atoms; the film is strained by +0.5% and −4.8% in the plane and +2.3% along its normal", "values": {"valence_offset_eV": -0.04, "conduction_offset_eV": -1.24, "work_of_separation_J_per_m2": 0.86, "shortest_distance_across_A": 2.35, "interface_dipole_eV": -1.02, "alignment": "between types I and II, as the two valence edges are nearly level"}, "standard_errors": {}, "definitions": {"valence_offset_eV": "The film's valence edge less the substrate's.", "conduction_offset_eV": "The film's conduction edge less the substrate's.", "work_of_separation_J_per_m2": "The energy to part the interface into two relaxed slabs, with the film still strained.", "shortest_distance_across_A": "The shortest distance between an atom of the substrate and one of the film.", "interface_dipole_eV": "How far joining raises the film's levels against the substrate's, from where a common vacuum level puts them."}, "search": ["the learned potential PET-MAD, with D3's dispersion, relaxed 32 placings of 4 pairs of endings, and has a work of separation of 0.77 J/m² for this one", "Ga₂AsP ends, before relaxing and in one cell of its face, in GaP, GaAs at 2.0 Å", "InGaAs₂(001) is made neutral by a partly filled outer plane, and ends, before relaxing and in 2 cells of its face, in In, As₂ at 1.6 Å, Ga₂ at 3.0 Å", "Ga₂AsP's indices are on its ordered cell's axes, and its (100) is the (110) face of its parent zincblende", "InGaAs₂'s indices are on its ordered cell's axes, and its (001) is the (100) face of its parent zincblende"], "other_endings": ["in the same DFT with InGaAs₂ ending in Ga, As₂ at 1.4 Å, In₂ at 3.0 Å, which ranks 0.03 J/m² behind: valence offset −0.09 eV, conduction offset −1.29 eV, dipole −0.69 eV and work of separation 0.80 J/m², with a bare ionisation energy of 4.80 eV for InGaAs₂ and Ga–P nearest across (its joined cell's furthest atom, of Ga, moved 0.77 Å; less sure, for a rearranged bare slab)", "in the same DFT with Ga₂AsP ending in GaAs, GaP at 2.0 Å and InGaAs₂ ending in Ga, As₂ at 1.4 Å, In₂ at 3.0 Å, which ranks 0.21 J/m² behind: valence offset −0.34 eV, conduction offset −1.54 eV, dipole −0.93 eV and work of separation 0.62 J/m², with a bare ionisation energy of 5.39 eV for Ga₂AsP, a bare ionisation energy of 4.80 eV for InGaAs₂ and Ga–As nearest across (its joined cell's furthest atom, of Ga, moved 1.46 Å; less sure, for charge in r²SCAN's own bands, a rearranged joined cell and a rearranged bare slab)"], "bonding": "shortest distance across 2.35 Å (As–P, the film's atom first); contacts within 1.17 times their covalent radii and 0.7 Å of both atoms' shortest: As–P 1.5 per nm² at 2.35 Å, As–Ga 3.1 per nm² at 2.50–2.59 Å, In–P 3.1 per nm² at 2.51–2.63 Å, In–Ga 1.5 per nm² at 2.65 Å", "structure": {"cell_A": [[0.0, 5.561, 0.0], [-11.737, 0.0, 0.0], [0.0, 0.0, 60.48]], "symbols": "Ga As Ga P Ga As Ga P Ga As Ga P Ga As Ga P Ga As Ga P Ga As Ga P Ga As Ga P Ga As Ga P Ga As Ga P Ga As Ga P Ga As Ga P Ga As Ga P Ga As Ga P Ga As Ga P Ga As Ga P Ga As Ga P Ga As Ga P Ga As Ga P In As As Ga Ga As As In In As As Ga Ga As As In In As As Ga Ga As As In In As As Ga Ga As As In In As As Ga Ga As As In In As As Ga Ga As As In In As As Ga Ga As As In In As As Ga Ga As As In", "substrate_atoms": 72, "positions_from_the_learned_potential_A": [[-5.87, 4.55, 8.12], [-7.82, 0.17, 7.38], [-7.82, 1.43, 9.5], [-5.86, 2.78, 9.65], [-5.86, 4.15, 11.6], [-7.82, 0.04, 11.54], [-7.82, 1.44, 13.53], [-5.87, 2.78, 13.53], [-5.87, 4.12, 15.49], [-7.82, 0.0, 15.49], [-7.82, 1.44, 17.44], [-5.87, 2.78, 17.44], [-5.87, 4.12, 19.4], [-7.82, 0.0, 19.4], [-7.82, 1.44, 21.35], [-5.87, 2.78, 21.35], [-5.87, 4.12, 23.31], [-7.82, 0.0, 23.31], [-7.84, 1.45, 25.24], [-5.86, 2.74, 25.19], [-5.95, 4.14, 27.04], [-7.83, 0.08, 27.2], [-7.93, 1.48, 29.35], [-5.91, 2.8, 28.96], [-1.96, 4.55, 8.12], [-3.91, 0.17, 7.38], [-3.91, 1.43, 9.5], [-1.95, 2.78, 9.65], [-1.95, 4.15, 11.6], [-3.91, 0.04, 11.54], [-3.91, 1.44, 13.53], [-1.96, 2.78, 13.53], [-1.96, 4.12, 15.49], [-3.91, 0.0, 15.49], [-3.91, 1.44, 17.44], [-1.96, 2.78, 17.44], [-1.96, 4.12, 19.4], [-3.91, 0.0, 19.4], [-3.91, 1.44, 21.35], [-1.96, 2.78, 21.35], [-1.96, 4.12, 23.31], [-3.91, 0.0, 23.31], [-3.88, 1.43, 25.28], [-1.95, 2.8, 25.34], [-1.93, 4.08, 27.37], [-3.92, 5.46, 27.24], [-4.12, 1.32, 29.19], [-2.02, 2.54, 29.38], [-9.78, 4.55, 8.12], [-11.74, 0.17, 7.38], [-11.73, 1.43, 9.5], [-9.78, 2.78, 9.65], [-9.78, 4.15, 11.6], [-11.73, 0.04, 11.54], [0.0, 1.44, 13.53], [-9.78, 2.78, 13.53], [-9.78, 4.12, 15.49], [0.0, 0.0, 15.49], [0.0, 1.44, 17.44], [-9.78, 2.78, 17.44], [-9.78, 4.12, 19.4], [0.0, 0.0, 19.4], [0.0, 1.44, 21.35], [-9.78, 2.78, 21.35], [-9.78, 4.12, 23.31], [0.0, 0.0, 23.31], [-0.03, 1.4, 25.33], [-9.82, 2.76, 25.21], [-9.76, 4.17, 27.07], [-0.0, 0.02, 27.39], [-11.6, 1.53, 29.4], [-9.77, 2.95, 29.02], [-0.72, 1.96, 53.1], [-8.35, 0.25, 52.79], [-10.69, 3.67, 52.79], [-6.59, 4.74, 51.31], [-9.52, 1.96, 51.34], [-10.99, 0.58, 49.9], [-8.05, 3.33, 49.9], [-0.72, 1.95, 48.27], [-9.52, 4.74, 48.27], [-8.06, 0.56, 46.63], [-10.99, 3.35, 46.63], [-6.59, 4.74, 45.24], [-9.52, 1.95, 45.24], [-10.99, 0.56, 43.84], [-8.06, 3.35, 43.84], [-0.72, 1.95, 42.2], [-9.52, 4.74, 42.2], [-8.06, 0.56, 40.57], [-10.99, 3.35, 40.57], [-6.59, 4.74, 39.17], [-9.52, 1.95, 39.17], [-10.99, 0.56, 37.78], [-8.06, 3.35, 37.78], [-0.72, 1.95, 36.14], [-9.52, 4.74, 36.14], [-8.11, 0.6, 34.54], [-11.07, 3.4, 34.48], [-6.61, 4.69, 33.29], [-9.59, 2.04, 33.12], [-11.02, 0.63, 31.61], [-7.77, 3.07, 31.94], [-8.96, 4.89, 30.59], [-6.58, 1.96, 53.1], [-2.48, 0.25, 52.79], [-4.82, 3.67, 52.79], [-0.72, 4.74, 51.31], [-3.65, 1.96, 51.34], [-5.13, 0.58, 49.9], [-2.18, 3.33, 49.9], [-6.59, 1.95, 48.27], [-3.66, 4.74, 48.27], [-2.19, 0.56, 46.63], [-5.12, 3.35, 46.63], [-0.72, 4.74, 45.24], [-3.66, 1.95, 45.24], [-5.12, 0.56, 43.84], [-2.19, 3.35, 43.84], [-6.59, 1.95, 42.2], [-3.66, 4.74, 42.2], [-2.19, 0.56, 40.57], [-5.12, 3.35, 40.57], [-0.72, 4.74, 39.17], [-3.66, 1.95, 39.17], [-5.12, 0.56, 37.78], [-2.19, 3.35, 37.78], [-6.59, 1.95, 36.14], [-3.66, 4.74, 36.14], [-2.16, 0.51, 34.47], [-5.01, 3.3, 34.53], [-0.72, 4.77, 32.95], [-3.62, 1.81, 33.07], [-5.47, 0.96, 31.7], [-2.39, 3.41, 31.55], [-4.74, 4.29, 30.65]], "relaxed_positions_A": [[-5.87, 4.55, 8.12], [-7.82, 0.17, 7.38], [-7.82, 1.43, 9.5], [-5.86, 2.78, 9.65], [-5.86, 4.15, 11.6], [-7.82, 0.04, 11.54], [-7.82, 1.44, 13.53], [-5.87, 2.78, 13.53], [-5.87, 4.12, 15.49], [-7.82, 0.0, 15.49], [-7.82, 1.44, 17.44], [-5.87, 2.78, 17.44], [-5.87, 4.12, 19.4], [-7.82, 0.0, 19.4], [-7.82, 1.44, 21.35], [-5.87, 2.78, 21.35], [-5.87, 4.12, 23.31], [-7.82, 0.0, 23.31], [-7.84, 1.48, 25.21], [-5.85, 2.74, 25.19], [-5.93, 4.14, 27.05], [-7.83, 0.07, 27.13], [-7.92, 1.4, 29.24], [-5.92, 2.7, 28.87], [-1.96, 4.55, 8.12], [-3.91, 0.17, 7.38], [-3.91, 1.43, 9.5], [-1.95, 2.78, 9.65], [-1.95, 4.15, 11.6], [-3.91, 0.04, 11.54], [-3.91, 1.44, 13.53], [-1.96, 2.78, 13.53], [-1.96, 4.12, 15.49], [-3.91, 0.0, 15.49], [-3.91, 1.44, 17.44], [-1.96, 2.78, 17.44], [-1.96, 4.12, 19.4], [-3.91, 0.0, 19.4], [-3.91, 1.44, 21.35], [-1.96, 2.78, 21.35], [-1.96, 4.12, 23.31], [-3.91, 0.0, 23.31], [-3.87, 1.42, 25.31], [-1.94, 2.8, 25.35], [-1.93, 4.06, 27.41], [-3.9, 5.46, 27.28], [-4.07, 1.28, 29.27], [-2.01, 2.58, 29.43], [-9.78, 4.55, 8.12], [-11.74, 0.17, 7.38], [-11.73, 1.43, 9.5], [-9.78, 2.78, 9.65], [-9.78, 4.15, 11.6], [-11.73, 0.04, 11.54], [0.0, 1.44, 13.53], [-9.78, 2.78, 13.53], [-9.78, 4.12, 15.49], [0.0, 0.0, 15.49], [0.0, 1.44, 17.44], [-9.78, 2.78, 17.44], [-9.78, 4.12, 19.4], [0.0, 0.0, 19.4], [0.0, 1.44, 21.35], [-9.78, 2.78, 21.35], [-9.78, 4.12, 23.31], [0.0, 0.0, 23.31], [-0.04, 1.39, 25.34], [-9.82, 2.77, 25.21], [-9.78, 4.16, 27.1], [-0.0, 0.03, 27.41], [-11.6, 1.56, 29.4], [-9.73, 2.95, 29.06], [-0.62, 1.95, 53.16], [-8.25, 0.23, 52.85], [-10.59, 3.66, 52.85], [-6.49, 4.73, 51.36], [-9.42, 1.94, 51.4], [-10.89, 0.57, 49.96], [-7.95, 3.31, 49.96], [-0.62, 1.94, 48.33], [-9.42, 4.72, 48.33], [-7.96, 0.55, 46.69], [-10.89, 3.33, 46.69], [-6.49, 4.72, 45.3], [-9.42, 1.94, 45.3], [-10.89, 0.55, 43.9], [-7.96, 3.33, 43.9], [-0.62, 1.94, 42.26], [-9.42, 4.72, 42.26], [-7.96, 0.55, 40.63], [-10.89, 3.33, 40.63], [-6.49, 4.72, 39.23], [-9.42, 1.94, 39.23], [-10.89, 0.55, 37.84], [-7.96, 3.33, 37.84], [-0.62, 1.94, 36.2], [-9.42, 4.72, 36.2], [-8.05, 0.65, 34.61], [-10.97, 3.39, 34.53], [-6.68, 4.52, 33.59], [-9.57, 1.99, 33.12], [-11.01, 0.62, 31.64], [-7.74, 3.14, 32.0], [-8.93, 4.93, 30.6], [-6.48, 1.95, 53.16], [-2.38, 0.23, 52.85], [-4.72, 3.66, 52.85], [-0.62, 4.73, 51.36], [-3.55, 1.94, 51.4], [-5.03, 0.57, 49.96], [-2.08, 3.31, 49.96], [-6.49, 1.94, 48.33], [-3.56, 4.72, 48.33], [-2.09, 0.55, 46.69], [-5.02, 3.33, 46.69], [-0.62, 4.72, 45.3], [-3.56, 1.94, 45.3], [-5.02, 0.55, 43.9], [-2.09, 3.33, 43.9], [-6.49, 1.94, 42.26], [-3.56, 4.72, 42.26], [-2.09, 0.55, 40.63], [-5.02, 3.33, 40.63], [-0.62, 4.72, 39.23], [-3.56, 1.94, 39.23], [-5.02, 0.55, 37.84], [-2.09, 3.33, 37.84], [-6.49, 1.94, 36.2], [-3.56, 4.72, 36.2], [-2.05, 0.49, 34.54], [-4.88, 3.24, 34.57], [-0.67, 4.72, 33.0], [-3.42, 1.76, 33.01], [-5.18, 0.87, 31.57], [-2.43, 3.55, 31.54], [-5.14, 3.92, 30.92]], "largest_force_eV_per_A": 0.044}, "notes_on_the_results": {"warnings": ["InGaAs₂'s bare levels, and so the dipole, are those of its partly filled plane, and may be far from a real surface's. So may the line-up, where the crystals hardly bond.", "The joined cell has rearranged, moving an atom of In in InGaAs₂ by 1.9 Å, and another search could end elsewhere."]}, "run_times": ["structure search with the learned potential PET-MAD and D3 (136 atoms): 290 s on 16 vCPUs (AMD EPYC).", "r²SCAN+rVV10 potentials and edges of a bulk crystal in our DFT code, 2 runs (4 atoms): 6 to 7 s each on 16 vCPUs (AMD EPYC, Intel Xeon).", "HSE06 band edges of a bulk crystal in our DFT code, 2 runs (4 atoms): 6 to 7 s each on 16 vCPUs (AMD EPYC).", "r²SCAN+rVV10 relaxation of a slab in our DFT code, 7 runs (64 to 136 atoms): 64 to 1,290 s each on 16 vCPUs (AMD EPYC).", "r²SCAN+rVV10 single point of a slab in our DFT code, 7 runs (64 to 136 atoms): 38 to 245 s each on 16 vCPUs (AMD EPYC, Intel Xeon)."]}